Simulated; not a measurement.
{"formula": "Fr2PSe5", "space_group": "P-1", "property": "Bader charges", "method": {"name": "r²SCAN+rVV10, with Bader's analysis of the density", "program": "our DFT code", "known_error": "In our tests on over 100 crystals, our DFT code's and VASP's mean charges of an element differed by 0.01 e in the median, and by about 0.3 e at most, in perchlorates, where our DFT code's match a calculation with all the electrons."}, "notes": ["Sites are numbered by element in the order of the structure's list, and are given only where an element's atoms differ by 0.05 e or more.", "A Bader charge is not an oxidation state: in a salt it's usually smaller, and in an alloy it also counts how the atoms share the space.", "Our own script averages the atoms' charges, and gives any maximum of the density on a bond between two like atoms of a non-metal or metalloid to those atoms.", "The values leave out spin–orbit coupling.", "The remaining notes are on the crystal's structure and ground state.", "Nearly all the compounds of Fr from which the hull is built are copies of like elements' compounds, so a missing competing phase is likelier than usual.", "The gap in r²SCAN+rVV10 is typically 20 to 30% too narrow, by our tests."], "structure": {"cell": {"a": 7.455, "b": 7.523, "c": 10.248, "alpha": 85.6, "beta": 88.67, "gamma": 86.79}, "sites": [["Fr", "2i", 0.1905, 0.3537, 0.3567], ["Fr", "2i", 0.2141, 0.776, 0.9664], ["P", "2i", 0.2566, 0.2851, 0.7767], ["Se", "2i", 0.0254, 0.1625, 0.7045], ["Se", "2i", 0.2775, 0.2725, 0.9905], ["Se", "2i", 0.3129, 0.5364, 0.6706], ["Se", "2i", 0.4025, 0.8922, 0.4602], ["Se", "2i", 0.4879, 0.9068, 0.2415]], "relaxed_in": "r²SCAN+rVV10", "starting_structure": "a guess, made by putting other elements into another crystal's structure, with its cell estimated from like compounds, by learned potentials and a fit to DFT's volumes"}, "values": {"mean_charges_e": {"Fr": 0.81, "P": 0.52, "Se": -0.43}, "charges_of_unlike_sites_e": {"Se1": -0.61, "Se2": -0.67, "Se3": -0.6, "Se4": -0.08, "Se5": -0.19}, "mean_basin_volumes_Å3": {"Fr": 44.1, "P": 15.4, "Se": 36.5}}, "ground_state": {"method": "r²SCAN+rVV10", "program": "our DFT code", "energy_above_hull_meV_per_atom": 1, "magnetic_order": "none"}, "run_times": {"this_property": ["Our DFT code, r²SCAN+rVV10 single point with Bader charges (16 atoms, 72 k-points): 45 s on 16 vCPUs (Intel Xeon)."]}}